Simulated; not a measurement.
{"material": "Sc3MgRu2", "structure_type": "space group P4/mmm", "space_group": "P4/mmm (123)", "method": "Plane-wave PAW DFT, on a perfect, fully ordered crystal. r²SCAN, PBEsol and RPBE each relaxed it at 0 K within its space group, and searched its primitive cell for a lower electronic or magnetic state. Each keeps its own lattice. The main method is r²SCAN, whose lattice and moments any further method takes, with no such search. Spin–orbit coupling is left out unless it's named. The values are thermal means at 295 K over the interpolated bands' Fermi surface, of both spins. ρλ is the resistivity times the mean free path if every state has the same path, and at equal specularity and reflection a lower one usually means that walls and grain boundaries cost less. Its mean is that of the mean conductivity. The ballistic conductance is per area of the named plane. Sheets are counted in the double-zone scheme where the space group sticks bands together. These values have no lab check of their own.", "conventional_cell_by_method": {"r²SCAN": {"a_A": 3.2407, "c_A": 10.7949}, "PBEsol": {"a_A": 3.2071, "c_A": 10.7428}, "RPBE": {"a_A": 3.2787, "c_A": 10.9671}}, "primitive_cell_in_r²SCAN": {"vectors_A": [[3.2407, 0.0, 0.0], [0.0, 3.2407, 0.0], [0.0, 0.0, 10.7949]], "fractional_sites": [["Sc", 0.0, 0.0, 0.0], ["Sc", 0.0, 0.0, 0.285], ["Sc", 0.0, 0.0, 0.715], ["Mg", 0.5, 0.5, 0.5], ["Ru", 0.5, 0.5, 0.1522], ["Ru", 0.5, 0.5, 0.8478]]}, "by_method": {"r²SCAN": {"rho_lambda_1e-16_ohm_m2": {"along a": 12.8, "along c": 11.3, "mean": 12.3}, "ballistic_conductance_1e15_S_m2": {"(001)": 0.564, "(100)": 0.524, "(110)": 0.596, "(101)": 0.573, "(111)": 0.611, "mean over all planes": 0.612}, "area_of_both_spins_per_A2": 24.9, "mean_speed_1e5_m_s": 5.57, "states_per_eV_and_atom": 0.574}, "PBEsol": {"rho_lambda_1e-16_ohm_m2": {"along a": 12.7, "along c": 10.7, "mean": 12.0}, "ballistic_conductance_1e15_S_m2": {"(001)": 0.597, "(100)": 0.536, "(110)": 0.606, "(101)": 0.585, "(111)": 0.62, "mean over all planes": 0.628}, "area_of_both_spins_per_A2": 25.6, "mean_speed_1e5_m_s": 5.29, "states_per_eV_and_atom": 0.618}, "RPBE": {"rho_lambda_1e-16_ohm_m2": {"along a": 13.2, "along c": 11.0, "mean": 12.4}, "ballistic_conductance_1e15_S_m2": {"(001)": 0.576, "(100)": 0.51, "(110)": 0.584, "(101)": 0.562, "(111)": 0.6, "mean over all planes": 0.607}, "area_of_both_spins_per_A2": 24.7, "mean_speed_1e5_m_s": 5.15, "states_per_eV_and_atom": 0.645}, "r²SCAN with spin–orbit coupling": {"rho_lambda_1e-16_ohm_m2": {"along a": 12.9, "along c": 11.6, "mean": 12.4}, "ballistic_conductance_1e15_S_m2": {"(001)": 0.552, "(100)": 0.521, "(110)": 0.591, "(101)": 0.567, "(111)": 0.605, "mean over all planes": 0.604}, "area_of_both_spins_per_A2": 24.6, "mean_speed_1e5_m_s": 5.47, "states_per_eV_and_atom": 0.58}, "LAK": {"rho_lambda_1e-16_ohm_m2": {"along a": 12.8, "along c": 12.6, "mean": 12.7}, "ballistic_conductance_1e15_S_m2": {"(001)": 0.516, "(100)": 0.522, "(110)": 0.591, "(101)": 0.56, "(111)": 0.602, "mean over all planes": 0.589}, "area_of_both_spins_per_A2": 24.0, "mean_speed_1e5_m_s": 5.46, "states_per_eV_and_atom": 0.561}, "TASK": {"rho_lambda_1e-16_ohm_m2": {"along a": 12.6, "along c": 12.5, "mean": 12.6}, "ballistic_conductance_1e15_S_m2": {"(001)": 0.51, "(100)": 0.523, "(110)": 0.598, "(101)": 0.565, "(111)": 0.612, "mean over all planes": 0.597}, "area_of_both_spins_per_A2": 24.3, "mean_speed_1e5_m_s": 6.21, "states_per_eV_and_atom": 0.494}, "HSE06": {"rho_lambda_1e-16_ohm_m2": {"along a": 13.0, "along c": 11.5, "mean": 12.5}, "ballistic_conductance_1e15_S_m2": {"(001)": 0.555, "(100)": 0.521, "(110)": 0.591, "(101)": 0.566, "(111)": 0.603, "mean over all planes": 0.602}, "area_of_both_spins_per_A2": 24.6, "mean_speed_1e5_m_s": 5.9, "states_per_eV_and_atom": 0.54}}, "mean_rho_lambda": {"range_across_methods_as_percent_of_their_mean": 6.4, "over_copper's_in_the_same_functional": {"r²SCAN": 1.87, "PBEsol": 1.83, "RPBE": 1.79, "r²SCAN with spin–orbit coupling": 1.89, "LAK": 1.93, "TASK": 1.91, "HSE06": 1.89}}, "sheets_in_r²SCAN_at_0_K_with_at_least_1_percent_of_the_area": [{"copies": 1, "form": "open", "percent_of_the_area": 73.0, "mean_speed_1e5_m_s": 5.71}, {"copies": 1, "form": "open", "percent_of_the_area": 15.0, "mean_speed_1e5_m_s": 4.32}, {"copies": 2, "form": "closed, around holes", "percent_of_the_area": 8.2, "mean_speed_1e5_m_s": 6.57}, {"copies": 1, "form": "closed, around holes", "percent_of_the_area": 3.5, "mean_speed_1e5_m_s": 5.95}], "percent_of_the_projected_states_within_0.1_eV_of_the_Fermi_level_in_r²SCAN": {"Sc s": 11, "Sc p": 7, "Sc d": 47, "Mg s": 1, "Mg p": 9, "Ru s": 4, "Ru p": 6, "Ru d": 15}, "run_times": ["r²SCAN relaxation of the crystal, with a search for lower electronic states, in the DFT code (6 atoms): 112 s on 32 vCPUs (Intel Xeon).", "PBEsol relaxation of the crystal, with a search for lower electronic states, in the DFT code (6 atoms): 50 s on 32 vCPUs (AMD EPYC).", "RPBE relaxation of the crystal, with a search for lower electronic states, in the DFT code (6 atoms): 55 s on 32 vCPUs (AMD EPYC 9755).", "r²SCAN Fermi surface, in the DFT code (6 atoms): 25 s on 16 vCPUs (Intel Xeon 6975P-C).", "PBEsol Fermi surface, in the DFT code (6 atoms): 20 s on 16 vCPUs (AMD EPYC 9755).", "RPBE Fermi surface, in the DFT code (6 atoms): 13 s on 16 vCPUs (Intel Xeon 6975P-C).", "r²SCAN with spin–orbit coupling Fermi surface, in the DFT code (6 atoms): 54 s on 16 vCPUs (AMD EPYC 9755).", "LAK Fermi surface, in the DFT code (6 atoms): 21 s on 16 vCPUs (Intel Xeon 6975P-C).", "TASK Fermi surface, in the DFT code (6 atoms): 17 s on 16 vCPUs (AMD EPYC 9755).", "HSE06 Fermi surface, in the DFT code (6 atoms): 28 s on 16 vCPUs (Intel Xeon 6975P-C)."]}